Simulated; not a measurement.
{"property": "how strain changes a point defect's energies", "host": "rock-salt MgO", "formula": "MgO", "defect": "Li on a site of Mg paired with a vacancy of Mg", "symbol": "Li_Mg–v_Mg", "method": "Plane-wave PAW DFT, in a supercell of 160 sites with one k-point away from Γ, Gaussian smearing of 0.01 eV and no symmetry, at 0 K and without vibrations, dispersion or spin–orbit coupling. Each charge starts from its own lowest site, structure and spin, which a search of many sites, rebonded shapes and random moves had found in r²SCAN and HSE06, without strain and with an older build. HSE06 relaxed the atoms to 0.005 eV/Å without strain, and to 0.01 at each strain of the series. DD-r²SCAN, r²SCAN and HSEsol each moved the atoms again, without strain. Each method has its own lattice and elastic constants, and its cutoff's middle is 510 eV in HSE06, 570 eV in DD-r²SCAN, 570 eV in r²SCAN and 570 eV in HSEsol. DD-r²SCAN is a dielectric-dependent global hybrid on r²SCAN, whose 33.3% of exact exchange is the inverse of r²SCAN's optical permittivity. G₀W₀ gives only the slope of the host's gap, on r²SCAN's orbitals and lattice and among 6×6×6 k-points. Each relaxed cell was searched for lower electronic states, with an open shell's net spin held. A strained one starts from the unstrained structure and magnetic order, so another form may come lower under strain. Dipoles come from the stress less the perfect supercell's, averaged over the defect's own symmetry. Charged formation energies have Kumagai and Oba's correction, with r²SCAN's static permittivity and its slope in the strain. Their dipoles take the band edge's own slope, in place of the program's estimated offset.", "known_error": "Against measurements, and as a share of their mean size, HSE06 missed the volumes of 12 dopants in Si, Ge, GaAs and diamond by 20% on average, the pressure shifts of 16 levels in Si, Ge, GaAs and InP by 19%, and the traceless dipoles of 6 defects in Si and diamond by 26%, with every clear sign right. Most of those levels' shifts are largely the band's own. No other host was checked, and so no oxide or nitride.", "definitions": "Strain and stress are positive in tension. The conventional cell's a lies along x and its b in the plane of x and y, and tensors are listed as xx, yy, zz, yz, xz and xy. The elastic dipole is minus the formation energy's slope in the strain, with the atoms' chemical potentials fixed. The relaxation volume is that energy's slope in the pressure, where 1 Å³ is 6.24 meV/GPa. It's the crystal's change of volume at a fixed number of sites. An atom's listed neighbours are only its nearest, and may leave out bonds that are over about a tenth longer. So these volumes and the series leave out the new site that a vacancy's atom may take elsewhere, which its formation volume and enthalpy would include. A charged defect's values depend on where its electrons go, and have the Fermi level tied to the valence band's top unless they name the conduction band. Where a strain splits either edge, dipoles and slopes take its mean, while the series takes the highest valence state and the lowest conduction one. Under biaxial strain the crystal is a film on the named plane with a free face, and under uniaxial stress a bar along the named direction with free sides, both by linear elasticity. Slopes are for the printed orientation under each equivalent plane or direction. The series takes at each sign the one that lowers the energy most, as if the defect could turn. Each charge is oriented and turned by itself, so the difference of two charges' printed slopes needn't be a level's.", "notes": ["At the charge -2: In the search this pair lay above its separated parts at every Fermi level, so it isn't bound, and would last only while they can't move.", "By the search it can also take the charge -3 and +1, at which it wasn't strained.", "All the methods share a supercell and k-point that needn't have the host's symmetry. Where an unpaired electron has nearly equal orbitals to choose from, that can pick one or turn the dipole.", "r²SCAN has no value for the charge -2, since its spin was shared out differently."], "host_crystal": {"space_group": "Fm-3m", "a_b_c_Å": {"HSE06": [4.202, 4.202, 4.202], "DD-r²SCAN": [4.166, 4.166, 4.166], "r²SCAN": [4.204, 4.204, 4.204], "HSEsol": [4.175, 4.175, 4.175]}, "volume_per_atom_Å3": {"HSE06": 9.27, "DD-r²SCAN": 9.04, "r²SCAN": 9.29, "HSEsol": 9.1}, "bulk_modulus_GPa": {"HSE06": 167, "DD-r²SCAN": 181, "r²SCAN": 167, "HSEsol": 173}, "elastic_constants_in_HSE06_GPa": {"C11": 306, "C12": 97, "C44": 155}, "band_gap_eV": {"HSE06": 6.55, "DD-r²SCAN": 8.94, "r²SCAN": 5.69, "HSEsol": 6.69}, "gap_under_pressure_meV_per_GPa": {"HSE06": 64.5, "DD-r²SCAN": 64.7, "r²SCAN": 61.2, "HSEsol": 63.3, "G₀W₀": 73.0}, "dipole_to_add_per_unit_charge_for_the_conduction_band_in_HSE06_eV": [10.8, 10.8, 10.8, 0.0, 0.0, 0.0]}, "states": [{"charge": 0, "net_spin_μB": 1, "structure_in_HSE06": {"point_group_within_0.04_Å": "mm2", "in_words": "One Li has 2 O at 1.90 Å, 2 O at 2.06 to 2.07 Å, 2 O at 2.22 Å and 1 Mg at 2.61 Å, and lies 0.36 Å from a site of Mg, which in the perfect crystal has 6 neighbours at a mean 2.10 Å. A site of Mg, which in the perfect crystal has 6 neighbours at a mean 2.10 Å, is empty, with 2 O at 1.52 Å and 4 O at 2.22 to 2.30 Å from its middle. The host's other largest moves are O by 0.84 Å and O by 0.83 Å. The largest moments, in μB, are 0.45 on O and 0.45 on O.", "nearest_atoms_Å": ["Li -1.18 0.00 1.18", "O -0.25 0.00 -0.67", "O 0.68 0.00 0.26", "O -3.06 0.00 0.90", "O -0.91 0.00 3.06", "O -0.93 2.19 0.93", "O -0.93 -2.19 0.93", "O 1.16 0.00 -3.40", "O 3.40 0.00 -1.15", "O 1.18 -2.30 -1.18", "O 1.18 2.30 -1.18", "Mg -3.02 0.00 3.02"]}, "Bader_charges_and_volumes_in_HSE06": "Li +0.88 e and 2.7 Å³; the perfect host's Mg +1.74 e and 4.5 Å³; the perfect host's O -1.74 e and 14.1 Å³", "elastic_dipole_eV": {"HSE06": [2.6, 9.1, 2.6, 0.0, -4.1, 0.0], "DD-r²SCAN": [2.4, 9.3, 2.4, 0.0, -4.4, 0.0], "r²SCAN": [1.6, 8.4, 1.6, 0.0, -4.0, 0.0], "HSEsol": [2.1, 8.6, 2.1, 0.0, -4.1, 0.0]}, "relaxation_volume_Å3": {"HSE06": 4.6, "DD-r²SCAN": 4.2, "r²SCAN": 3.7, "HSEsol": 3.9}, "slopes_of_the_formation_energy": {"meV_per_%_of_biaxial_strain": {"(0 0 1), (1 0 0)": {"HSE06": -101, "DD-r²SCAN": -103, "r²SCAN": -90, "HSEsol": -94}, "(0 1 0)": {"HSE06": 6, "DD-r²SCAN": 8, "r²SCAN": 19, "HSEsol": 10}}, "meV_per_%_of_strain_under_uniaxial_stress": {"[1 1 0], [1 -1 0], [0 1 1], [0 1 -1]": {"HSE06": -48, "DD-r²SCAN": -48, "r²SCAN": -43, "HSEsol": -44}, "[1 0 -1]": {"HSE06": -40, "DD-r²SCAN": -43, "r²SCAN": -33, "HSEsol": -39}, "[1 0 1]": {"HSE06": 46, "DD-r²SCAN": 50, "r²SCAN": 51, "HSEsol": 48}}}}, {"charge": -1, "net_spin_μB": 2, "structure_in_HSE06": {"point_group_within_0.04_Å": "mm2", "in_words": "One Li has 6 O at 2.08 to 2.23 Å and 5 Mg at 2.85 to 2.88 Å, and lies on a site of Mg, which in the perfect crystal has 6 neighbours at a mean 2.10 Å. A site of Mg, which in the perfect crystal has 6 neighbours at a mean 2.10 Å, is empty, with 6 O at 2.12 to 2.24 Å from its middle. The largest moments, in μB, are 0.76 on O and 0.76 on O.", "nearest_atoms_Å": ["Li -1.08 -1.08 0.00", "O -3.17 -1.00 0.00", "O -1.00 -3.17 0.00", "O -1.04 1.14 0.00", "O 1.14 -1.03 0.00", "O -1.01 -1.01 2.15", "O -1.01 -1.01 -2.15", "O 1.07 1.07 2.21", "O 1.07 1.07 -2.21", "O 1.07 3.32 0.00", "O 3.32 1.07 0.00", "Mg -3.10 -3.10 0.00", "Mg -3.08 -1.02 2.07", "Mg -3.08 -1.02 -2.08", "Mg -1.02 -3.08 2.08", "Mg -1.02 -3.08 -2.08"]}, "Bader_charges_and_volumes_in_HSE06": "Li +0.90 e and 2.9 Å³", "elastic_dipole_eV": {"HSE06": [2.3, 2.3, 3.0, 0.0, 0.0, 0.9], "DD-r²SCAN": [2.5, 2.5, 3.8, 0.0, 0.0, 0.7], "r²SCAN": [1.1, 1.1, 1.2, 0.0, 0.0, 0.9], "HSEsol": [1.7, 1.7, 2.4, 0.0, 0.0, 0.8]}, "relaxation_volume_Å3": {"HSE06": 2.4, "DD-r²SCAN": 2.6, "r²SCAN": 1.1, "HSEsol": 1.8}, "relaxation_volume_with_the_Fermi_level_at_the_conduction_band_Å3": {"HSE06": -7.9, "DD-r²SCAN": -7.8, "r²SCAN": -8.7, "HSEsol": -8.3}, "slopes_of_the_formation_energy": {"meV_per_%_of_biaxial_strain": {"(0 0 1)": {"HSE06": -27, "DD-r²SCAN": -27, "r²SCAN": -15, "HSEsol": -20}, "(0 1 0), (1 0 0)": {"HSE06": -38, "DD-r²SCAN": -48, "r²SCAN": -16, "HSEsol": -31}}, "meV_per_%_of_strain_under_uniaxial_stress": {"[1 1 0]": {"HSE06": -22, "DD-r²SCAN": -20, "r²SCAN": -17, "HSEsol": -18}, "[1 -1 0]": {"HSE06": -4, "DD-r²SCAN": -6, "r²SCAN": 2, "HSEsol": -1}, "[1 0 -1], [0 1 1], [1 0 1], [0 1 -1]": {"HSE06": -18, "DD-r²SCAN": -23, "r²SCAN": -8, "HSEsol": -14}}}}, {"charge": -2, "net_spin_μB": 1, "structure_in_HSE06": {"point_group_within_0.04_Å": "m", "in_words": "One Li has 6 O at 2.03 to 2.30 Å and 6 Mg at 2.81 to 2.93 Å, and lies on a site of Mg, which in the perfect crystal has 6 neighbours at a mean 2.10 Å. A site of Mg, which in the perfect crystal has 6 neighbours at a mean 2.10 Å, is empty, with 6 O at 2.16 to 2.25 Å from its middle. The largest moments, in μB, are 0.75 on O.", "nearest_atoms_Å": ["Li -1.00 -1.10 0.00", "O 1.03 -1.13 0.00", "O -1.11 -3.17 0.00", "O -1.10 -0.99 2.15", "O -1.10 -0.99 -2.15", "O -1.15 1.19 0.00", "O 0.99 1.11 2.23", "O 0.99 1.11 -2.23", "O 3.25 1.11 0.00", "O 1.00 3.35 0.00", "O -3.27 -1.00 0.00", "Mg 0.97 -0.93 1.99", "Mg 0.96 -0.93 -1.99", "Mg 0.98 -3.10 0.00", "Mg -1.08 -3.07 2.07", "Mg -1.08 -3.07 -2.07", "Mg -3.17 -3.08 0.00"]}, "Bader_charges_and_volumes_in_HSE06": "Li +0.89 e and 2.9 Å³", "elastic_dipole_eV": {"HSE06": [4.1, 5.6, 5.3, 0.0, 0.0, 1.7], "DD-r²SCAN": [4.4, 6.0, 5.8, 0.0, 0.0, 1.4], "HSEsol": [3.6, 5.1, 4.9, 0.0, 0.0, 1.9]}, "relaxation_volume_Å3": {"HSE06": 4.8, "DD-r²SCAN": 4.8, "HSEsol": 4.2}, "relaxation_volume_with_the_Fermi_level_at_the_conduction_band_Å3": {"HSE06": -15.8, "DD-r²SCAN": -16.0, "HSEsol": -16.1}, "slopes_of_the_formation_energy": {"meV_per_%_of_biaxial_strain": {"(0 0 1)": {"HSE06": -63, "DD-r²SCAN": -68, "HSEsol": -57}, "(0 1 0)": {"HSE06": -59, "DD-r²SCAN": -66, "HSEsol": -54}, "(1 0 0)": {"HSE06": -83, "DD-r²SCAN": -91, "HSEsol": -79}}, "meV_per_%_of_strain_under_uniaxial_stress": {"[1 1 0]": {"HSE06": -48, "DD-r²SCAN": -47, "HSEsol": -47}, "[1 -1 0]": {"HSE06": -12, "DD-r²SCAN": -17, "HSEsol": -6}, "[1 0 -1], [1 0 1]": {"HSE06": -28, "DD-r²SCAN": -31, "HSEsol": -25}, "[0 1 1], [0 1 -1]": {"HSE06": -40, "DD-r²SCAN": -43, "HSEsol": -37}}}}], "levels": [{"transition": "(0/-1)", "notes": ["In r²SCAN it lies outside the gap."], "above_the_valence_band_eV": {"HSE06": 1.25, "DD-r²SCAN": 1.79, "r²SCAN": -0.14, "HSEsol": 1.41}, "growth_of_its_distance_from_the_valence_band_meV_per_GPa": {"HSE06": -13, "DD-r²SCAN": -10, "r²SCAN": -16, "HSEsol": -13}, "growth_of_its_distance_from_the_conduction_band_meV_per_GPa": {"HSE06": 78, "DD-r²SCAN": 74, "r²SCAN": 78, "HSEsol": 77}}, {"transition": "(-1/-2)", "above_the_valence_band_eV": {"HSE06": 1.33, "DD-r²SCAN": 2.51, "HSEsol": 1.29}, "growth_of_its_distance_from_the_valence_band_meV_per_GPa": {"HSE06": 15, "DD-r²SCAN": 13, "HSEsol": 15}, "growth_of_its_distance_from_the_conduction_band_meV_per_GPa": {"HSE06": 50, "DD-r²SCAN": 51, "HSEsol": 48}}], "agreement_of_the_methods": "Each of the defect's volumes and slopes has 3 to 4 methods. Of the 25 that aren't close to zero, they agree on every sign, and their range is a median 16% of the largest size. They agree on the order of the charges' volumes.", "series_in_HSE06": {"hydrostatic_pressure": {"volume_change_%": [-1.5, 0.0, 1.5], "pressure_GPa": [2.59, 0.0, -2.42], "band_gap_eV": [6.718, 6.554, 6.395], "charge_0": {"change_in_formation_energy_meV": [65, 0, -78], "mean_distance_from_Li_to_its_4_nearest_O_Å": [1.974, 1.982, 1.99], "mean_distance_from_an_empty_site_of_Mg_to_its_neighbours_Å": [2.0, 2.016, 2.032]}, "charge_-1": {"change_in_formation_energy_meV": [32, 0, -43], "mean_distance_from_Li_to_its_6_nearest_O_Å": [2.135, 2.151, 2.168], "mean_distance_from_an_empty_site_of_Mg_to_its_neighbours_Å": [2.172, 2.19, 2.208]}, "charge_-2": {"change_in_formation_energy_meV": [68, 0, -79], "mean_distance_from_Li_to_its_5_nearest_O_Å": [2.123, 2.135, 2.146], "mean_distance_from_an_empty_site_of_Mg_to_its_neighbours_Å": [2.207, 2.224, 2.243]}, "(0/-1)_above_the_valence_band_eV": [1.219, 1.252, 1.286], "(-1/-2)_above_the_valence_band_eV": [1.363, 1.328, 1.292]}, "biaxial_strain_on_(0 0 1)_unless_another_is_named": {"strain_%": [-2.0, -1.0, 0.0, 1.0, 2.0], "stress_GPa": [-7.76, -3.63, 0.0, 3.2, 6.02], "volume_change_per_unit_strain": 1.36, "band_gap_eV": [6.792, 6.671, 6.554, 6.392, 6.232], "rise_of_the_valence_top_beyond_its_mean_slope_meV": [51, 29, 0, 15, 28], "charge_0": {"plane": ["(0 1 0)", "(0 1 0)", null, "(0 0 1)", "(0 0 1)"], "change_in_formation_energy_meV": [-74, -21, 0, -114, -249], "mean_distance_from_Li_to_its_4_nearest_O_Å": [1.944, 1.964, 1.982, 1.984, 1.985], "mean_distance_from_an_empty_site_of_Mg_to_its_neighbours_Å": [1.992, 2.004, 2.016, 2.032, 2.048]}, "charge_-1": {"plane": ["(0 0 1)", "(0 0 1)", null, "(0 1 0)", "(0 1 0)"], "change_in_formation_energy_meV": [-59, -17, 0, -65, -151], "mean_distance_from_Li_to_its_6_nearest_O_Å": [2.115, 2.133, 2.151, 2.165, 2.182], "mean_distance_from_an_empty_site_of_Mg_to_its_neighbours_Å": [2.156, 2.172, 2.19, 2.205, 2.224]}, "charge_-2": {"plane": ["(0 1 0)", "(0 1 0)", null, "(1 0 0)", "(1 0 0)"], "change_in_formation_energy_meV": [-55, -17, 0, -125, -271], "mean_distance_from_Li_to_its_5_nearest_O_Å": [2.095, 2.115, 2.135, 2.138, 2.143], "mean_distance_from_an_empty_site_of_Mg_to_its_neighbours_Å": [2.196, 2.21, 2.224, 2.242, 2.26]}, "(0/-1)_above_the_valence_band_eV": [1.267, 1.256, 1.252, 1.3, 1.35], "(-1/-2)_above_the_valence_band_eV": [1.333, 1.328, 1.328, 1.268, 1.208], "notes": ["At +1% and +2%, the two levels of the charge -1 are in reverse order, so it isn't stable at any Fermi level there."]}, "uniaxial_stress_along_[1 1 0]_unless_another_is_named": {"strain_%": [-1.0, 0.0, 1.0], "stress_GPa": [-3.36, 0.0, 3.15], "volume_change_per_unit_strain": 0.65, "band_gap_eV": [6.59, 6.554, 6.438], "rise_of_the_valence_top_beyond_its_mean_slope_meV": [33, 0, 45], "charge_0": {"direction": ["[1 0 1]", null, "[1 1 0]"], "change_in_formation_energy_meV": [-54, 0, -57], "mean_distance_from_Li_to_its_4_nearest_O_Å": [1.976, 1.982, 1.983], "mean_distance_from_an_empty_site_of_Mg_to_its_neighbours_Å": [2.015, 2.016, 2.024]}, "charge_-1": {"direction": ["[1 -1 0]", null, "[1 1 0]"], "change_in_formation_energy_meV": [-39, 0, -84], "mean_distance_from_Li_to_its_6_nearest_O_Å": [2.149, 2.151, 2.17], "mean_distance_from_an_empty_site_of_Mg_to_its_neighbours_Å": [2.188, 2.19, 2.212]}, "charge_-2": {"direction": ["[1 -1 0]", null, "[1 1 0]"], "change_in_formation_energy_meV": [-65, 0, -147], "mean_distance_from_Li_to_its_5_nearest_O_Å": [2.128, 2.135, 2.133], "mean_distance_from_an_empty_site_of_Mg_to_its_neighbours_Å": [2.218, 2.224, 2.236]}, "(0/-1)_above_the_valence_band_eV": [1.266, 1.252, 1.225], "(-1/-2)_above_the_valence_band_eV": [1.302, 1.328, 1.265]}}, "run_times": ["HSE06 relaxation and search for lower states of the perfect supercell, in the DFT code (160 atoms): 27 s on one H100.", "HSE06 relaxation and search for lower states, in the DFT code, 3 runs (159 atoms): 41 to 45 s each on one H100.", "HSE06 relaxations and searches for lower states under strain of the perfect supercell, in the DFT code (160 atoms): 40 s on one H100.", "HSE06 relaxations and searches for lower states under strain of the perfect supercell, in the DFT code, 6 runs (160 atoms): 38 to 85 s each on one H200.", "HSE06 relaxations and searches for lower states under strain, in the DFT code, 3 runs (159 atoms): 181 to 432 s each on one H100.", "DD-r²SCAN relaxation and search for lower states of the perfect supercell, in the DFT code (160 atoms): 33 s on one H200.", "DD-r²SCAN relaxation and search for lower states, in the DFT code, 3 runs (159 atoms): 52 to 59 s each on one H100.", "r²SCAN relaxation and search for lower states of the perfect supercell, in the DFT code (160 atoms): 104 s on 8 vCPUs (AMD EPYC).", "r²SCAN relaxation and search for lower states, in the DFT code, 3 runs (159 atoms): 404 to 1,163 s each on 8 vCPUs (AMD EPYC, Intel Xeon).", "HSEsol relaxation and search for lower states of the perfect supercell, in the DFT code (160 atoms): 41 s on one H200.", "HSEsol relaxation and search for lower states, in the DFT code, 3 runs (159 atoms): 48 to 72 s each on one H100."]}